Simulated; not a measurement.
{"series": "Thermal ALD from Rh(EtCp)(cod) and O3 and then H2", "what_changes": "the film or its face", "about": "These values are gathered from the members' own records, and the series may have further members that aren't given here. A pair of members is compared in the methods that have both. The methods disagree on it if two put it in opposite orders, each by more than any stated margin, and it's otherwise too close to tell if one is within that margin. Signs are counted likewise. A percentage is null where the mean size is within the margin. Agreement between methods doesn't show that they're right.", "quantities": [{"quantity": "the lowest temperature at which the film grows, limited or not, in K", "methods_and_checks": ["Our own mean-field simulations of thermal ALD on one face of the film, every 25 °C from 50 to 650 °C, with rate constants from plane-wave DFT: rev-vdW-DF2's structures and vibrations, and each functional's single points. Doses are 10 Pa of the precursor for 2 s and 100 Pa of each co-reactant for 10 s. optB88-vdW is close kin to rev-vdW-DF2, and RPBE has no dispersion, which can give a molecule a false barrier to landing. The model has only the film's own surface and buries free carbon only where a quantity says so, so it can miss the decomposition that ends a real window. It assumes that by-products never return, so that an uphill cycle can run, that a dose of Si or B limits itself, and that just one layer of a compound film can react in a cycle, and mixes freely. It also assumes that H and a co-reactant's own species don't crowd the precursor's, though in DFT's layers they do. Many windows rest on that, so a note gives rev-vdW-DF2's value with shared crowding where it differs. Each cycle has its own list of steps, whose choice can change a carbon-bearing precursor's growth hundreds of times, and decide whether there is any. A full layer can jam, since a step's products need their whole size in it, which can give a false lack of growth. Growth can be very sensitive to those sizes: making one residue 7% smaller cut one cycle's a hundredfold, and giving fragments that differ only in H their own sizes, in place of one, moved some onsets by over 200 K, in several functionals alike. Growth counts as the film's where it's near its composition, the precursor doesn't go on depositing with its residues, and no one foreign solid stays favoured, with over one atom a nm² of its foreign elements on the face, through all the doses (in unlimited growth, the precursor's) of the last cycle, or of most of the last ones where they swing. One usually is after some dose, so a real film may be impure. Growth doesn't count as self-limited where a longer dose of the precursor, or of a co-reactant with Al or Zn, was found to raise the deposit steeply, to several layers. All four functionals put every checked deposition from a halide, a carbonyl or RuO4 too far uphill, by about half of its enthalpy's mean size, so a lack of growth, or etching, may be false even where they agree. This model missed our pass mark against published processes (70% of each outcome right, and temperatures within 50 K, better than guessing their median and 75% in order). So did an earlier version, whose cases guided its changes. It ran at its own doses, on flat faces, and is fitted to no case, but wasn't built blind to any. Growth counted, self-limited or not, at any temperature that the paper tried, unless one foreign solid stayed favoured. The figures are rev-vdW-DF2's. Its new cases are too few for a pass. Of 6 processes that grew the metal, it grew it in 3, but all of those are just old cases with one more dose. In 6 that grew an oxide or a nitride, it grew no metal, but nothing else either. For 7 precursors, its temperatures of decomposition were a mean 219 K from the published ones (42% of the absolute temperature; +162 K with its sign), or 120 K (23%; +40 K) if their carbon can become graphite, against 85 K for guessing their median. Many of the published ones are only upper bounds, and one is disputed. On the old cases, which are no test of the changes, it grew the metal in 19 of the 24 that did (RPBE in 4, and rev-vdW-DF2 in 2 if every adsorbate crowds every other), and wrongly in 3 of the 11 that didn't. It was off by 78 K (16%; +58 K) in 18 lowest reported temperatures of growth, against 47 K for guessing, and by 267 K (50%; +255 K) in 8 of decomposition, or 126 K (24%; +37 K) with graphite, against 86 K. Temperatures outside 50 to 650 °C count as those ends, and without graphite 9 of the 15 precursors didn't decompose below 650 °C. Most of the processes that grew the metal burn the ligands of Ru, Rh or Ir, and none confirms the model's growth from a chloride, or of a silicide or an aluminide. The model also missed our pass mark on published processes for Co, Cu, Ni, Pt, W and four nitrides, with no silicide or aluminide among them. They were listed beforehand, but the model was then changed after runs on closely related cycles, and a few weren't calculated. In rev-vdW-DF2 it grew the metal in 13 of 15 that did (7 if every adsorbate crowds every other, and 4 in RPBE), though two of those were only a Cu precursor's own decomposition. The count stayed at 13 until more of nitrogen's steps were added, which made it 14, but that came after these results had been seen, so the gain is no test. It grew the metal in just 2 of 12 more that had been set aside as poorer tests. It grew a conducting nitride in 2 of 10 that did, and only from 450 °C. Of 28 that gave an oxide, another nitride or nothing, it wrongly grew the conductor in 11 (4 with that crowding), and nothing in 14. With O₂ or O₃ as the only co-reactant, all 12 processes of Co, Cu, Ni and W really gave oxides, but it gave the metal in 7. It was off by a mean 122 K (23% of the absolute temperature; +89 K with its sign) in 11 lowest reported temperatures of growth, most of all on the nitrides, against 79 K for guessing their median. In 11 temperatures of decomposition, many only bounds and none on Cu or Ni, it was off by 264 K (51%; +264 K), or 135 K (26%; +84 K) with graphite, against 66 K. Those figures count as 650 °C the 2 that didn't grow below that, and the 7 that didn't decompose (1 with graphite)."], "members": [{"member": "Rh(100)", "note": "None up to 923 K in RPBE. With shared crowding, 523 K. At 275 °C rev-vdW-DF2 favours solid C after Rh(EtCp)(cod), by 0.72 eV an atom; and RhO2 after O3, by 0.46 eV an atom. The model keeps such atoms on top, for another dose to remove, so a real film may be less pure, or that solid. The precursor's carbon has no sink in the model's main runs, so any that stays shuts the face, and limits the growth by assumption. A lack of deposition by the precursor alone, or a window's upper end, is therefore no sign that it's stable. In the other limit, if its carbon can also become graphite with no barrier, which may be too easy, the precursor alone first goes on depositing at 275 °C in rev-vdW-DF2. Only bare C atoms and chains become graphite, so any other fragments can jam the face, and delay that by over 100 K. RhO2 leaves as fast as its vapour pressure in the model allows at 350 to 450 °C in RPBE. That rate is an upper bound, and the pressure can be several powers of ten off, so any etching, onset or end of growth there is unsure. Up to 400 °C the film is etched as RhO2 in only some functionals (375 to 400 °C in RPBE), so that may be their error. At 375 °C that gas's vapour pressure is about 1e-17 Pa in rev-vdW-DF2, 1e-23 Pa in r²SCAN+rVV10, 1e-18 Pa in optB88-vdW and 1e-5 Pa in RPBE. Near or below the simulated amounts of O*, DFT's layers rebuild the face or react, so their saturation is unsure, and a real face may go on reacting.", "rev-vdW-DF2": 423.0, "r²SCAN+rVV10": 448.0, "optB88-vdW": 423.0}, {"member": "Rh(111)", "note": "None up to 923 K in RPBE. With shared crowding, 523 K. At 275 °C rev-vdW-DF2 favours solid C after Rh(EtCp)(cod), by 0.75 eV an atom; and RhO2 after O3, by 1.21 eV an atom. The model keeps such atoms on top, for another dose to remove, so a real film may be less pure, or that solid. The precursor's carbon has no sink in the model's main runs, so any that stays shuts the face, and limits the growth by assumption. A lack of deposition by the precursor alone, or a window's upper end, is therefore no sign that it's stable. In the other limit, if its carbon can also become graphite with no barrier, which may be too easy, the precursor alone first goes on depositing at 325 °C in rev-vdW-DF2. Only bare C atoms and chains become graphite, so any other fragments can jam the face, and delay that by over 100 K. At 150 °C in r²SCAN+rVV10; 125 °C in optB88-vdW the cycles don't settle, but swing, and their mean is given. Such swings need the model's uniform layer, and may not be real.", "rev-vdW-DF2": 423.0, "r²SCAN+rVV10": 423.0, "optB88-vdW": 398.0}, {"member": "Rh(211)", "note": "None up to 923 K in RPBE. With shared crowding, 748 K. At 300 °C rev-vdW-DF2 favours solid C after Rh(EtCp)(cod), by 0.83 eV an atom; and RhO2 after O3, by 0.99 eV an atom. The model keeps such atoms on top, for another dose to remove, so a real film may be less pure, or that solid. In the model all sites are alike, and each fragment and top has the best place that was found, so on this face every site can act as the step's edge, and the terraces have no paths of their own. As the precursor lands, a ligand already lets go of much of its hold on the metal, so its binding includes that, and its first barriers aren't those of the whole molecule. Whether a search finds such a form is partly chance, and can make similar precursors' binding differ by over 2 eV. The precursor's carbon has no sink in the model's main runs, so any that stays shuts the face, and limits the growth by assumption. A lack of deposition by the precursor alone, or a window's upper end, is therefore no sign that it's stable. In the other limit, if its carbon can also become graphite with no barrier, which may be too easy, the precursor alone first goes on depositing at 275 °C in rev-vdW-DF2. Only bare C atoms and chains become graphite, so any other fragments can jam the face, and delay that by over 100 K. RhO2 leaves as fast as its vapour pressure in the model allows at 375 to 650 °C in RPBE. That rate is an upper bound, and the pressure can be several powers of ten off, so any etching, onset or end of growth there is unsure. At 200 °C in r²SCAN+rVV10 the cycles don't settle, but swing, and their mean is given. Such swings need the model's uniform layer, and may not be real. Up to 400 °C the film is etched as RhO2 in only some functionals (375 to 400 °C in RPBE), so that may be their error. At 375 °C that gas's vapour pressure is about 1e-17 Pa in rev-vdW-DF2, 1e-23 Pa in r²SCAN+rVV10, 1e-18 Pa in optB88-vdW and 1e-5 Pa in RPBE. Near or below the simulated amounts of O*, DFT's layers rebuild the face or react, so their saturation is unsure, and a real face may go on reacting.", "rev-vdW-DF2": 448.0, "r²SCAN+rVV10": 473.0, "optB88-vdW": 473.0}], "agreement": {"margin": 25.0, "all methods": {"on_each_member's_sign": {"agree": 3, "disagree": 0}, "on_each_pair's_order": {"agree": 0, "disagree": 0, "too_close_to_tell": 3}}, "r²SCAN+rVV10 against rev-vdW-DF2": {"on_each_member's_sign": {"agree": 3, "disagree": 0}, "on_each_pair's_order": {"agree": 0, "disagree": 0, "too_close_to_tell": 3}, "mean_difference": 16.7, "mean_absolute_difference_as_percent_of_the_mean_size": 3.9, "mean_absolute_difference_in_changes_between_members_as_percent_of_their_mean_size": null}, "optB88-vdW against rev-vdW-DF2": {"on_each_member's_sign": {"agree": 3, "disagree": 0}, "on_each_pair's_order": {"agree": 0, "disagree": 0, "too_close_to_tell": 3}, "mean_difference": 0.0, "mean_absolute_difference_as_percent_of_the_mean_size": 3.9, "mean_absolute_difference_in_changes_between_members_as_percent_of_their_mean_size": null}}}, {"quantity": "the lowest temperature at which one dose of the precursor by itself leaves a C atom a nm² in broken ligands, in K", "methods_and_checks": ["Our own mean-field simulations of thermal ALD on one face of the film, every 25 °C from 50 to 650 °C, with rate constants from plane-wave DFT: rev-vdW-DF2's structures and vibrations, and each functional's single points. Doses are 10 Pa of the precursor for 2 s and 100 Pa of each co-reactant for 10 s. optB88-vdW is close kin to rev-vdW-DF2, and RPBE has no dispersion, which can give a molecule a false barrier to landing. The model has only the film's own surface and buries free carbon only where a quantity says so, so it can miss the decomposition that ends a real window. It assumes that by-products never return, so that an uphill cycle can run, that a dose of Si or B limits itself, and that just one layer of a compound film can react in a cycle, and mixes freely. It also assumes that H and a co-reactant's own species don't crowd the precursor's, though in DFT's layers they do. Many windows rest on that, so a note gives rev-vdW-DF2's value with shared crowding where it differs. Each cycle has its own list of steps, whose choice can change a carbon-bearing precursor's growth hundreds of times, and decide whether there is any. A full layer can jam, since a step's products need their whole size in it, which can give a false lack of growth. Growth can be very sensitive to those sizes: making one residue 7% smaller cut one cycle's a hundredfold, and giving fragments that differ only in H their own sizes, in place of one, moved some onsets by over 200 K, in several functionals alike. Growth counts as the film's where it's near its composition, the precursor doesn't go on depositing with its residues, and no one foreign solid stays favoured, with over one atom a nm² of its foreign elements on the face, through all the doses (in unlimited growth, the precursor's) of the last cycle, or of most of the last ones where they swing. One usually is after some dose, so a real film may be impure. Growth doesn't count as self-limited where a longer dose of the precursor, or of a co-reactant with Al or Zn, was found to raise the deposit steeply, to several layers. All four functionals put every checked deposition from a halide, a carbonyl or RuO4 too far uphill, by about half of its enthalpy's mean size, so a lack of growth, or etching, may be false even where they agree. This model missed our pass mark against published processes (70% of each outcome right, and temperatures within 50 K, better than guessing their median and 75% in order). So did an earlier version, whose cases guided its changes. It ran at its own doses, on flat faces, and is fitted to no case, but wasn't built blind to any. Growth counted, self-limited or not, at any temperature that the paper tried, unless one foreign solid stayed favoured. The figures are rev-vdW-DF2's. Its new cases are too few for a pass. Of 6 processes that grew the metal, it grew it in 3, but all of those are just old cases with one more dose. In 6 that grew an oxide or a nitride, it grew no metal, but nothing else either. For 7 precursors, its temperatures of decomposition were a mean 219 K from the published ones (42% of the absolute temperature; +162 K with its sign), or 120 K (23%; +40 K) if their carbon can become graphite, against 85 K for guessing their median. Many of the published ones are only upper bounds, and one is disputed. On the old cases, which are no test of the changes, it grew the metal in 19 of the 24 that did (RPBE in 4, and rev-vdW-DF2 in 2 if every adsorbate crowds every other), and wrongly in 3 of the 11 that didn't. It was off by 78 K (16%; +58 K) in 18 lowest reported temperatures of growth, against 47 K for guessing, and by 267 K (50%; +255 K) in 8 of decomposition, or 126 K (24%; +37 K) with graphite, against 86 K. Temperatures outside 50 to 650 °C count as those ends, and without graphite 9 of the 15 precursors didn't decompose below 650 °C. Most of the processes that grew the metal burn the ligands of Ru, Rh or Ir, and none confirms the model's growth from a chloride, or of a silicide or an aluminide. The model also missed our pass mark on published processes for Co, Cu, Ni, Pt, W and four nitrides, with no silicide or aluminide among them. They were listed beforehand, but the model was then changed after runs on closely related cycles, and a few weren't calculated. In rev-vdW-DF2 it grew the metal in 13 of 15 that did (7 if every adsorbate crowds every other, and 4 in RPBE), though two of those were only a Cu precursor's own decomposition. The count stayed at 13 until more of nitrogen's steps were added, which made it 14, but that came after these results had been seen, so the gain is no test. It grew the metal in just 2 of 12 more that had been set aside as poorer tests. It grew a conducting nitride in 2 of 10 that did, and only from 450 °C. Of 28 that gave an oxide, another nitride or nothing, it wrongly grew the conductor in 11 (4 with that crowding), and nothing in 14. With O₂ or O₃ as the only co-reactant, all 12 processes of Co, Cu, Ni and W really gave oxides, but it gave the metal in 7. It was off by a mean 122 K (23% of the absolute temperature; +89 K with its sign) in 11 lowest reported temperatures of growth, most of all on the nitrides, against 79 K for guessing their median. In 11 temperatures of decomposition, many only bounds and none on Cu or Ni, it was off by 264 K (51%; +264 K), or 135 K (26%; +84 K) with graphite, against 66 K. Those figures count as 650 °C the 2 that didn't grow below that, and the 7 that didn't decompose (1 with graphite)."], "members": [{"member": "Rh(100)", "note": "Perhaps lower in rev-vdW-DF2, r²SCAN+rVV10 and optB88-vdW. The precursor's carbon has no sink in the model's main runs, so any that stays shuts the face, and limits the growth by assumption. A lack of deposition by the precursor alone, or a window's upper end, is therefore no sign that it's stable. In the other limit, if its carbon can also become graphite with no barrier, which may be too easy, the precursor alone first goes on depositing at 275 °C in rev-vdW-DF2. Only bare C atoms and chains become graphite, so any other fragments can jam the face, and delay that by over 100 K.", "rev-vdW-DF2": 323.0, "r²SCAN+rVV10": 323.0, "optB88-vdW": 323.0, "RPBE": 873.0}, {"member": "Rh(111)", "note": "None up to 923 K in RPBE. Perhaps lower in rev-vdW-DF2, r²SCAN+rVV10 and optB88-vdW. The precursor's carbon has no sink in the model's main runs, so any that stays shuts the face, and limits the growth by assumption. A lack of deposition by the precursor alone, or a window's upper end, is therefore no sign that it's stable. In the other limit, if its carbon can also become graphite with no barrier, which may be too easy, the precursor alone first goes on depositing at 325 °C in rev-vdW-DF2. Only bare C atoms and chains become graphite, so any other fragments can jam the face, and delay that by over 100 K.", "rev-vdW-DF2": 323.0, "r²SCAN+rVV10": 323.0, "optB88-vdW": 323.0}, {"member": "Rh(211)", "note": "None up to 923 K in RPBE. Perhaps lower in rev-vdW-DF2, r²SCAN+rVV10 and optB88-vdW. In the model all sites are alike, and each fragment and top has the best place that was found, so on this face every site can act as the step's edge, and the terraces have no paths of their own. As the precursor lands, a ligand already lets go of much of its hold on the metal, so its binding includes that, and its first barriers aren't those of the whole molecule. Whether a search finds such a form is partly chance, and can make similar precursors' binding differ by over 2 eV. The precursor's carbon has no sink in the model's main runs, so any that stays shuts the face, and limits the growth by assumption. A lack of deposition by the precursor alone, or a window's upper end, is therefore no sign that it's stable. In the other limit, if its carbon can also become graphite with no barrier, which may be too easy, the precursor alone first goes on depositing at 275 °C in rev-vdW-DF2. Only bare C atoms and chains become graphite, so any other fragments can jam the face, and delay that by over 100 K.", "rev-vdW-DF2": 323.0, "r²SCAN+rVV10": 323.0, "optB88-vdW": 323.0}], "agreement": {"margin": 25.0, "all methods but RPBE": {"on_each_member's_sign": {"agree": 3, "disagree": 0}, "on_each_pair's_order": {"agree": 0, "disagree": 0, "too_close_to_tell": 3}}, "all methods": {"on_each_member's_sign": {"agree": 3, "disagree": 0}, "on_each_pair's_order": {"agree": 0, "disagree": 0, "too_close_to_tell": 3}}, "r²SCAN+rVV10 against rev-vdW-DF2": {"on_each_member's_sign": {"agree": 3, "disagree": 0}, "on_each_pair's_order": {"agree": 0, "disagree": 0, "too_close_to_tell": 3}, "mean_difference": 0.0, "mean_absolute_difference_as_percent_of_the_mean_size": 0.0, "mean_absolute_difference_in_changes_between_members_as_percent_of_their_mean_size": null}, "optB88-vdW against rev-vdW-DF2": {"on_each_member's_sign": {"agree": 3, "disagree": 0}, "on_each_pair's_order": {"agree": 0, "disagree": 0, "too_close_to_tell": 3}, "mean_difference": 0.0, "mean_absolute_difference_as_percent_of_the_mean_size": 0.0, "mean_absolute_difference_in_changes_between_members_as_percent_of_their_mean_size": null}}}, {"quantity": "the lowest temperature at which the precursor by itself goes on depositing if its carbon can also become graphite with no barrier, in K", "methods_and_checks": ["Our own mean-field simulations of thermal ALD on one face of the film, every 25 °C from 50 to 650 °C, with rate constants from plane-wave DFT: rev-vdW-DF2's structures and vibrations, and each functional's single points. Doses are 10 Pa of the precursor for 2 s and 100 Pa of each co-reactant for 10 s. optB88-vdW is close kin to rev-vdW-DF2, and RPBE has no dispersion, which can give a molecule a false barrier to landing. The model has only the film's own surface and buries free carbon only where a quantity says so, so it can miss the decomposition that ends a real window. It assumes that by-products never return, so that an uphill cycle can run, that a dose of Si or B limits itself, and that just one layer of a compound film can react in a cycle, and mixes freely. It also assumes that H and a co-reactant's own species don't crowd the precursor's, though in DFT's layers they do. Many windows rest on that, so a note gives rev-vdW-DF2's value with shared crowding where it differs. Each cycle has its own list of steps, whose choice can change a carbon-bearing precursor's growth hundreds of times, and decide whether there is any. A full layer can jam, since a step's products need their whole size in it, which can give a false lack of growth. Growth can be very sensitive to those sizes: making one residue 7% smaller cut one cycle's a hundredfold, and giving fragments that differ only in H their own sizes, in place of one, moved some onsets by over 200 K, in several functionals alike. Growth counts as the film's where it's near its composition, the precursor doesn't go on depositing with its residues, and no one foreign solid stays favoured, with over one atom a nm² of its foreign elements on the face, through all the doses (in unlimited growth, the precursor's) of the last cycle, or of most of the last ones where they swing. One usually is after some dose, so a real film may be impure. Growth doesn't count as self-limited where a longer dose of the precursor, or of a co-reactant with Al or Zn, was found to raise the deposit steeply, to several layers. All four functionals put every checked deposition from a halide, a carbonyl or RuO4 too far uphill, by about half of its enthalpy's mean size, so a lack of growth, or etching, may be false even where they agree. This model missed our pass mark against published processes (70% of each outcome right, and temperatures within 50 K, better than guessing their median and 75% in order). So did an earlier version, whose cases guided its changes. It ran at its own doses, on flat faces, and is fitted to no case, but wasn't built blind to any. Growth counted, self-limited or not, at any temperature that the paper tried, unless one foreign solid stayed favoured. The figures are rev-vdW-DF2's. Its new cases are too few for a pass. Of 6 processes that grew the metal, it grew it in 3, but all of those are just old cases with one more dose. In 6 that grew an oxide or a nitride, it grew no metal, but nothing else either. For 7 precursors, its temperatures of decomposition were a mean 219 K from the published ones (42% of the absolute temperature; +162 K with its sign), or 120 K (23%; +40 K) if their carbon can become graphite, against 85 K for guessing their median. Many of the published ones are only upper bounds, and one is disputed. On the old cases, which are no test of the changes, it grew the metal in 19 of the 24 that did (RPBE in 4, and rev-vdW-DF2 in 2 if every adsorbate crowds every other), and wrongly in 3 of the 11 that didn't. It was off by 78 K (16%; +58 K) in 18 lowest reported temperatures of growth, against 47 K for guessing, and by 267 K (50%; +255 K) in 8 of decomposition, or 126 K (24%; +37 K) with graphite, against 86 K. Temperatures outside 50 to 650 °C count as those ends, and without graphite 9 of the 15 precursors didn't decompose below 650 °C. Most of the processes that grew the metal burn the ligands of Ru, Rh or Ir, and none confirms the model's growth from a chloride, or of a silicide or an aluminide. The model also missed our pass mark on published processes for Co, Cu, Ni, Pt, W and four nitrides, with no silicide or aluminide among them. They were listed beforehand, but the model was then changed after runs on closely related cycles, and a few weren't calculated. In rev-vdW-DF2 it grew the metal in 13 of 15 that did (7 if every adsorbate crowds every other, and 4 in RPBE), though two of those were only a Cu precursor's own decomposition. The count stayed at 13 until more of nitrogen's steps were added, which made it 14, but that came after these results had been seen, so the gain is no test. It grew the metal in just 2 of 12 more that had been set aside as poorer tests. It grew a conducting nitride in 2 of 10 that did, and only from 450 °C. Of 28 that gave an oxide, another nitride or nothing, it wrongly grew the conductor in 11 (4 with that crowding), and nothing in 14. With O₂ or O₃ as the only co-reactant, all 12 processes of Co, Cu, Ni and W really gave oxides, but it gave the metal in 7. It was off by a mean 122 K (23% of the absolute temperature; +89 K with its sign) in 11 lowest reported temperatures of growth, most of all on the nitrides, against 79 K for guessing their median. In 11 temperatures of decomposition, many only bounds and none on Cu or Ni, it was off by 264 K (51%; +264 K), or 135 K (26%; +84 K) with graphite, against 66 K. Those figures count as 650 °C the 2 that didn't grow below that, and the 7 that didn't decompose (1 with graphite)."], "members": [{"member": "Rh(100)", "note": "No temperature can be given in RPBE. With shared crowding, 573 K. The precursor's carbon has no sink in the model's main runs, so any that stays shuts the face, and limits the growth by assumption. A lack of deposition by the precursor alone, or a window's upper end, is therefore no sign that it's stable. In the other limit, if its carbon can also become graphite with no barrier, which may be too easy, the precursor alone first goes on depositing at 275 °C in rev-vdW-DF2. Only bare C atoms and chains become graphite, so any other fragments can jam the face, and delay that by over 100 K.", "rev-vdW-DF2": 548.0, "r²SCAN+rVV10": 598.0, "optB88-vdW": 548.0}, {"member": "Rh(111)", "note": "No temperature can be given in RPBE. The precursor's carbon has no sink in the model's main runs, so any that stays shuts the face, and limits the growth by assumption. A lack of deposition by the precursor alone, or a window's upper end, is therefore no sign that it's stable. In the other limit, if its carbon can also become graphite with no barrier, which may be too easy, the precursor alone first goes on depositing at 325 °C in rev-vdW-DF2. Only bare C atoms and chains become graphite, so any other fragments can jam the face, and delay that by over 100 K.", "rev-vdW-DF2": 598.0, "r²SCAN+rVV10": 623.0, "optB88-vdW": 623.0}, {"member": "Rh(211)", "note": "No temperature can be given in RPBE. In the model all sites are alike, and each fragment and top has the best place that was found, so on this face every site can act as the step's edge, and the terraces have no paths of their own. As the precursor lands, a ligand already lets go of much of its hold on the metal, so its binding includes that, and its first barriers aren't those of the whole molecule. Whether a search finds such a form is partly chance, and can make similar precursors' binding differ by over 2 eV. The precursor's carbon has no sink in the model's main runs, so any that stays shuts the face, and limits the growth by assumption. A lack of deposition by the precursor alone, or a window's upper end, is therefore no sign that it's stable. In the other limit, if its carbon can also become graphite with no barrier, which may be too easy, the precursor alone first goes on depositing at 275 °C in rev-vdW-DF2. Only bare C atoms and chains become graphite, so any other fragments can jam the face, and delay that by over 100 K.", "rev-vdW-DF2": 548.0, "r²SCAN+rVV10": 573.0, "optB88-vdW": 548.0}], "agreement": {"margin": 25.0, "all methods": {"on_each_member's_sign": {"agree": 3, "disagree": 0}, "on_each_pair's_order": {"agree": 1, "disagree": 0, "too_close_to_tell": 2}}, "r²SCAN+rVV10 against rev-vdW-DF2": {"on_each_member's_sign": {"agree": 3, "disagree": 0}, "on_each_pair's_order": {"agree": 1, "disagree": 0, "too_close_to_tell": 2}, "mean_difference": 33.3, "mean_absolute_difference_as_percent_of_the_mean_size": 5.9, "mean_absolute_difference_in_changes_between_members_as_percent_of_their_mean_size": 50.0}, "optB88-vdW against rev-vdW-DF2": {"on_each_member's_sign": {"agree": 3, "disagree": 0}, "on_each_pair's_order": {"agree": 2, "disagree": 0, "too_close_to_tell": 1}, "mean_difference": 8.33, "mean_absolute_difference_as_percent_of_the_mean_size": 1.5, "mean_absolute_difference_in_changes_between_members_as_percent_of_their_mean_size": 50.0}}}, {"quantity": "the width of the film's window of self-limited growth up to 400 °C, in K (25 for each temperature in it)", "methods_and_checks": ["Our own mean-field simulations of thermal ALD on one face of the film, every 25 °C from 50 to 650 °C, with rate constants from plane-wave DFT: rev-vdW-DF2's structures and vibrations, and each functional's single points. Doses are 10 Pa of the precursor for 2 s and 100 Pa of each co-reactant for 10 s. optB88-vdW is close kin to rev-vdW-DF2, and RPBE has no dispersion, which can give a molecule a false barrier to landing. The model has only the film's own surface and buries free carbon only where a quantity says so, so it can miss the decomposition that ends a real window. It assumes that by-products never return, so that an uphill cycle can run, that a dose of Si or B limits itself, and that just one layer of a compound film can react in a cycle, and mixes freely. It also assumes that H and a co-reactant's own species don't crowd the precursor's, though in DFT's layers they do. Many windows rest on that, so a note gives rev-vdW-DF2's value with shared crowding where it differs. Each cycle has its own list of steps, whose choice can change a carbon-bearing precursor's growth hundreds of times, and decide whether there is any. A full layer can jam, since a step's products need their whole size in it, which can give a false lack of growth. Growth can be very sensitive to those sizes: making one residue 7% smaller cut one cycle's a hundredfold, and giving fragments that differ only in H their own sizes, in place of one, moved some onsets by over 200 K, in several functionals alike. Growth counts as the film's where it's near its composition, the precursor doesn't go on depositing with its residues, and no one foreign solid stays favoured, with over one atom a nm² of its foreign elements on the face, through all the doses (in unlimited growth, the precursor's) of the last cycle, or of most of the last ones where they swing. One usually is after some dose, so a real film may be impure. Growth doesn't count as self-limited where a longer dose of the precursor, or of a co-reactant with Al or Zn, was found to raise the deposit steeply, to several layers. All four functionals put every checked deposition from a halide, a carbonyl or RuO4 too far uphill, by about half of its enthalpy's mean size, so a lack of growth, or etching, may be false even where they agree. This model missed our pass mark against published processes (70% of each outcome right, and temperatures within 50 K, better than guessing their median and 75% in order). So did an earlier version, whose cases guided its changes. It ran at its own doses, on flat faces, and is fitted to no case, but wasn't built blind to any. Growth counted, self-limited or not, at any temperature that the paper tried, unless one foreign solid stayed favoured. The figures are rev-vdW-DF2's. Its new cases are too few for a pass. Of 6 processes that grew the metal, it grew it in 3, but all of those are just old cases with one more dose. In 6 that grew an oxide or a nitride, it grew no metal, but nothing else either. For 7 precursors, its temperatures of decomposition were a mean 219 K from the published ones (42% of the absolute temperature; +162 K with its sign), or 120 K (23%; +40 K) if their carbon can become graphite, against 85 K for guessing their median. Many of the published ones are only upper bounds, and one is disputed. On the old cases, which are no test of the changes, it grew the metal in 19 of the 24 that did (RPBE in 4, and rev-vdW-DF2 in 2 if every adsorbate crowds every other), and wrongly in 3 of the 11 that didn't. It was off by 78 K (16%; +58 K) in 18 lowest reported temperatures of growth, against 47 K for guessing, and by 267 K (50%; +255 K) in 8 of decomposition, or 126 K (24%; +37 K) with graphite, against 86 K. Temperatures outside 50 to 650 °C count as those ends, and without graphite 9 of the 15 precursors didn't decompose below 650 °C. Most of the processes that grew the metal burn the ligands of Ru, Rh or Ir, and none confirms the model's growth from a chloride, or of a silicide or an aluminide. The model also missed our pass mark on published processes for Co, Cu, Ni, Pt, W and four nitrides, with no silicide or aluminide among them. They were listed beforehand, but the model was then changed after runs on closely related cycles, and a few weren't calculated. In rev-vdW-DF2 it grew the metal in 13 of 15 that did (7 if every adsorbate crowds every other, and 4 in RPBE), though two of those were only a Cu precursor's own decomposition. The count stayed at 13 until more of nitrogen's steps were added, which made it 14, but that came after these results had been seen, so the gain is no test. It grew the metal in just 2 of 12 more that had been set aside as poorer tests. It grew a conducting nitride in 2 of 10 that did, and only from 450 °C. Of 28 that gave an oxide, another nitride or nothing, it wrongly grew the conductor in 11 (4 with that crowding), and nothing in 14. With O₂ or O₃ as the only co-reactant, all 12 processes of Co, Cu, Ni and W really gave oxides, but it gave the metal in 7. It was off by a mean 122 K (23% of the absolute temperature; +89 K with its sign) in 11 lowest reported temperatures of growth, most of all on the nitrides, against 79 K for guessing their median. In 11 temperatures of decomposition, many only bounds and none on Cu or Ni, it was off by 264 K (51%; +264 K), or 135 K (26%; +84 K) with graphite, against 66 K. Those figures count as 650 °C the 2 that didn't grow below that, and the 7 that didn't decompose (1 with graphite)."], "members": [{"member": "Rh(100)", "note": "With shared crowding, 175 K. The precursor's own deposition leaves 125 K of rev-vdW-DF2's window if its carbon can also become graphite with no barrier. At 275 °C rev-vdW-DF2 favours solid C after Rh(EtCp)(cod), by 0.72 eV an atom; and RhO2 after O3, by 0.46 eV an atom. The model keeps such atoms on top, for another dose to remove, so a real film may be less pure, or that solid. The precursor's carbon has no sink in the model's main runs, so any that stays shuts the face, and limits the growth by assumption. A lack of deposition by the precursor alone, or a window's upper end, is therefore no sign that it's stable. In the other limit, if its carbon can also become graphite with no barrier, which may be too easy, the precursor alone first goes on depositing at 275 °C in rev-vdW-DF2. Only bare C atoms and chains become graphite, so any other fragments can jam the face, and delay that by over 100 K. RhO2 leaves as fast as its vapour pressure in the model allows at 350 to 450 °C in RPBE. That rate is an upper bound, and the pressure can be several powers of ten off, so any etching, onset or end of growth there is unsure. Up to 400 °C the film is etched as RhO2 in only some functionals (375 to 400 °C in RPBE), so that may be their error. At 375 °C that gas's vapour pressure is about 1e-17 Pa in rev-vdW-DF2, 1e-23 Pa in r²SCAN+rVV10, 1e-18 Pa in optB88-vdW and 1e-5 Pa in RPBE. Near or below the simulated amounts of O*, DFT's layers rebuild the face or react, so their saturation is unsure, and a real face may go on reacting.", "rev-vdW-DF2": 275.0, "r²SCAN+rVV10": 250.0, "optB88-vdW": 275.0, "RPBE": 0.0}, {"member": "Rh(111)", "note": "With shared crowding, 125 K. The precursor's own deposition leaves 175 K of rev-vdW-DF2's window if its carbon can also become graphite with no barrier. At 275 °C rev-vdW-DF2 favours solid C after Rh(EtCp)(cod), by 0.75 eV an atom; and RhO2 after O3, by 1.21 eV an atom. The model keeps such atoms on top, for another dose to remove, so a real film may be less pure, or that solid. The precursor's carbon has no sink in the model's main runs, so any that stays shuts the face, and limits the growth by assumption. A lack of deposition by the precursor alone, or a window's upper end, is therefore no sign that it's stable. In the other limit, if its carbon can also become graphite with no barrier, which may be too easy, the precursor alone first goes on depositing at 325 °C in rev-vdW-DF2. Only bare C atoms and chains become graphite, so any other fragments can jam the face, and delay that by over 100 K. At 150 °C in r²SCAN+rVV10; 125 °C in optB88-vdW the cycles don't settle, but swing, and their mean is given. Such swings need the model's uniform layer, and may not be real.", "rev-vdW-DF2": 275.0, "r²SCAN+rVV10": 275.0, "optB88-vdW": 300.0, "RPBE": 0.0}, {"member": "Rh(211)", "note": "With shared crowding, 0 K. The precursor's own deposition leaves 100 K of rev-vdW-DF2's window if its carbon can also become graphite with no barrier. At 300 °C rev-vdW-DF2 favours solid C after Rh(EtCp)(cod), by 0.83 eV an atom; and RhO2 after O3, by 0.99 eV an atom. The model keeps such atoms on top, for another dose to remove, so a real film may be less pure, or that solid. In the model all sites are alike, and each fragment and top has the best place that was found, so on this face every site can act as the step's edge, and the terraces have no paths of their own. As the precursor lands, a ligand already lets go of much of its hold on the metal, so its binding includes that, and its first barriers aren't those of the whole molecule. Whether a search finds such a form is partly chance, and can make similar precursors' binding differ by over 2 eV. The precursor's carbon has no sink in the model's main runs, so any that stays shuts the face, and limits the growth by assumption. A lack of deposition by the precursor alone, or a window's upper end, is therefore no sign that it's stable. In the other limit, if its carbon can also become graphite with no barrier, which may be too easy, the precursor alone first goes on depositing at 275 °C in rev-vdW-DF2. Only bare C atoms and chains become graphite, so any other fragments can jam the face, and delay that by over 100 K. RhO2 leaves as fast as its vapour pressure in the model allows at 375 to 650 °C in RPBE. That rate is an upper bound, and the pressure can be several powers of ten off, so any etching, onset or end of growth there is unsure. At 200 °C in r²SCAN+rVV10 the cycles don't settle, but swing, and their mean is given. Such swings need the model's uniform layer, and may not be real. Up to 400 °C the film is etched as RhO2 in only some functionals (375 to 400 °C in RPBE), so that may be their error. At 375 °C that gas's vapour pressure is about 1e-17 Pa in rev-vdW-DF2, 1e-23 Pa in r²SCAN+rVV10, 1e-18 Pa in optB88-vdW and 1e-5 Pa in RPBE. Near or below the simulated amounts of O*, DFT's layers rebuild the face or react, so their saturation is unsure, and a real face may go on reacting.", "rev-vdW-DF2": 250.0, "r²SCAN+rVV10": 225.0, "optB88-vdW": 225.0, "RPBE": 0.0}], "agreement": {"margin": 25.0, "all methods but RPBE": {"on_each_member's_sign": {"agree": 3, "disagree": 0}, "on_each_pair's_order": {"agree": 0, "disagree": 0, "too_close_to_tell": 3}}, "all methods": {"on_each_member's_sign": {"agree": 0, "disagree": 0, "too_close_to_tell": 3}, "on_each_pair's_order": {"agree": 0, "disagree": 0, "too_close_to_tell": 3}}, "r²SCAN+rVV10 against rev-vdW-DF2": {"on_each_member's_sign": {"agree": 3, "disagree": 0}, "on_each_pair's_order": {"agree": 0, "disagree": 0, "too_close_to_tell": 3}, "mean_difference": -16.7, "mean_absolute_difference_as_percent_of_the_mean_size": 6.2, "mean_absolute_difference_in_changes_between_members_as_percent_of_their_mean_size": null}, "optB88-vdW against rev-vdW-DF2": {"on_each_member's_sign": {"agree": 3, "disagree": 0}, "on_each_pair's_order": {"agree": 0, "disagree": 0, "too_close_to_tell": 3}, "mean_difference": 0.0, "mean_absolute_difference_as_percent_of_the_mean_size": 6.2, "mean_absolute_difference_in_changes_between_members_as_percent_of_their_mean_size": null}, "RPBE against rev-vdW-DF2": {"on_each_member's_sign": {"agree": 0, "disagree": 0, "too_close_to_tell": 3}, "on_each_pair's_order": {"agree": 0, "disagree": 0, "too_close_to_tell": 3}, "mean_difference": -267.0, "mean_absolute_difference_as_percent_of_the_mean_size": 100.0, "mean_absolute_difference_in_changes_between_members_as_percent_of_their_mean_size": null}}}]}